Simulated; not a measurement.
{"formula": "Ba2MgPoO6", "space_group": "Fm-3m", "property": "band gap", "method": {"name": "HSE06, without phonons or spin–orbit coupling, but for the values that name the coupling", "program": "dft", "known_error": "In our tests on 150 semiconductors to which it gave 1 to 4 eV, HSE06 missed the measured gap by 0.3 eV on average, and was up to about 1 eV too narrow in ionic ones."}, "notes": ["The change that spin–orbit coupling makes to the gap is from HSE06 made self-consistent with it.", "The remaining notes are on the crystal's structure and ground state.", "Nearly all the compounds of Po from which the hull is built are copies of like elements' compounds, so a missing competing phase is likelier than usual."], "structure": {"cell": {"a": 8.296}, "sites": [["Ba", "8c", 0.25, 0.25, 0.25], ["Mg", "4a", 0, 0, 0], ["Po", "4b", 0.5, 0.5, 0.5], ["O", "24e", 0.2539, 0, 0]], "relaxed_in": "r²SCAN", "starting_structure": "a guess, made by putting other elements into another crystal's structure, with its cell estimated from like compounds, by learned potentials and a fit to DFT's volumes"}, "values": {"band_gap_eV": 2.02, "gap_type": "direct", "valence_top_at": "Γ", "conduction_bottom_at": "Γ", "least_direct_gap_eV": 2.02, "band_gap_with_spin_orbit_eV": 2.06, "least_direct_gap_with_spin_orbit_eV": 2.06}, "ground_state": {"method": "r²SCAN", "program": "dft", "energy_above_hull_meV_per_atom": 0, "band_gap_eV": 1.04, "band_gap_with_spin_orbit_eV": 1.07, "magnetic_order": "none"}, "run_times": {"this_property": ["HSE06 single point with band energies (10 atoms, 5×5×5 k-mesh, bands at 3 k-points): 19 s on 16 vCPUs (AMD EPYC).", "HSE06 single point (10 atoms, 3×3×3 k-mesh): 6 s on 16 vCPUs (AMD EPYC).", "HSE06+SOC single point (10 atoms, 3×3×3 k-mesh): 29 s on 16 vCPUs (AMD EPYC).", "Together these used 14 vCPU-minutes."]}}